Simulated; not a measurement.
{"material": "Pa-3 CuS₂(100) on P-3m1 SrMg₂Bi₂(0001)", "family": "metals on semiconductors and insulators", "design": {"substrate": "SrMg2Bi2", "film": "CuS2", "fit": 1}, "method": "One abrupt interface between two stoichiometric slabs in vacuum, at 0 K, with the film strained to the substrate. Indices are on the axes of each space group's standard setting. Each crystal was relaxed beforehand in r²SCAN+rVV10 in VASP. The learned potential PET-MAD ranked its faces and endings, and with D3 chose the arrangement, and but for magnetic metals and some other magnets set the film's thinning and inner displacements and each slab's far face, which DFT holds as they are. r²SCAN+rVV10 in our DFT code (PAW, 480 eV, dipole correction) relaxed up to 6 Å on each side of the interface, and the same atoms of each slab alone, for up to three pairs of endings. The values are those of the pair with the highest work of separation less the cost of its two cuts, which is the potential's less what the bare slabs gain in DFT. Band edges are those of the unstrained bulk crystals in HSE06, plus any spin–orbit shift, lined up by the atoms' potentials in each slab's middle, and followed to the interface along any field there. The spin–orbit shifts of SrMg₂Bi₂ are HSE06's own, on that build. They're how far the whole zone's edges move, against the mean potential, when the coupling is turned on.", "check_against_measurements": {"summary": "The barriers were compared with published measurements on 249 pairs, whatever face was measured and with a pair's two barriers related by its measured gap, and were 0.45 eV off for electrons and 0.53 for holes (root mean square), with the largest misses on wide gaps. Their differences between two substrates under one metal beat predicting none, though for electrons only narrowly without the gaps of over 5 eV, but those between two metals on one substrate didn't: they were 0.44 eV off against 0.38, though 70% of those measured at 0.2 eV or more had the right sign. The works were compared with those of 62 pairs, mostly from liquid drops on ceramics or glass and then raised by 28% (the median by which the solid metals' calculated surface energies exceed their liquids' measured surface tensions), and were 0.76 J/m² too high on average, most of all on nitrides, SiC and diamond, and their differences were worse than predicting none (1.04 against 0.54 J/m²). The dipole is unchecked. Where two metals' barriers were calculated to differ by 0.65 eV or more, the measured difference was typically a third of that, so a ranking of metals is the calculation's, and may not hold in real contacts. The 25 electron barriers that were calculated at 0.6 eV or less, with 1.5 eV or more for holes, were 0.5 eV too low on average. About a fifth of the library was added after this comparison: most of its magnets, ordered alloys and semimetals, every crystal of over 24 atoms, and those with Pr, Nd or a noble gas. Eleven electron barriers with those metals, seven of them Cr's, were then 0.77 eV off, or 0.43 without Cr on BN, which was 2.2 eV too low. Three more were stopped unfinished.", "properties": {"electron barrier": {"bar": "missed, with an error in a change of substrate of 0.63 eV, against a bar of 0.40 and 1.31 for predicting no change", "least_change_taken_as_resolved": "0.65 eV"}, "hole barrier": {"bar": "missed, with an error in a change of substrate of 0.80 eV, against a bar of 0.40 and 1.71 for predicting no change", "least_change_taken_as_resolved": "0.8 eV"}}, "failed": {"a barrier's change between two metals on one substrate": "an error of 0.44 eV, against a bar of 0.40 and 0.38 for predicting no change", "work of separation": "an error in a change of 1.04 J/m², against a bar of 0.45 and 0.54 for predicting no change"}}, "known_limit": "Against measurements of liquid metals on crystals with a gap, this method's works of separation did worse than predicting no change. They are those of ideal, clean faces, and can be many times the measured ones, above all on diamond, SiC and nitrides.", "warnings": ["Nothing tests how far the two crystals would react in time, or whether this interface could be grown. Other faces, endings or oxygen contents can give very different values."], "caution": "Some of these results are doubtful; see the notes after them.", "substrate": {"formula": "SrMg2Bi2", "space_group": "P-3m1", "lattice_lengths_A": [4.796, 4.796, 7.939], "face": "(0001)", "cells_in_the_ending": 1, "outer_planes_before_relaxing": "Mg, Bi at 1.0 Å, Sr at 3.0 Å", "on_the_relaxed_bare_face": "each element's outermost atom lies at a depth of 0.0 Å for Mg, 0.6 Å for Bi and 2.7 Å for Sr", "hse06_gap_eV": 0.48, "r2scan_rvv10_gap_without_spin_orbit_coupling_eV": 1.14, "spin_orbit_coupling_included": true, "bare_ionisation_energy_eV": 3.39, "bare_electron_affinity_eV": 2.91}, "film": {"formula": "CuS2", "space_group": "Pa-3", "lattice_lengths_A": [5.761, 5.761, 5.761], "face": "(100)", "cells_in_the_ending": 1, "outer_planes_before_relaxing": "S₂, Cu₂ at 0.6 Å, S₂ at 1.2 Å, S₂ at 2.9 Å", "on_the_relaxed_bare_face": "each element's outermost atom lies at a depth of 0.0 Å for S and 0.8 Å for Cu", "note": "The lattice lengths are the unstrained crystal's, and the bare levels the strained film's.", "bare_work_function_eV": 5.32}, "fit": "3 cells of CuS₂(100) on 5 of SrMg₂Bi₂(0001), with [011] along [1-100], in 99.6 Å² and 147 atoms; the film is strained by +2.0% and −1.9% in the plane and +0.3% along its normal", "values": {"electron_barrier_eV": null, "hole_barrier_eV": null, "work_of_separation_J_per_m2": 0.82, "shortest_distance_across_A": 2.49, "interface_dipole_eV": null}, "standard_errors": {"electron_barrier_eV": null, "hole_barrier_eV": null, "interface_dipole_eV": null}, "definitions": {"electron_barrier_eV": "The substrate's conduction edge less the Fermi level.", "hole_barrier_eV": "The Fermi level less the substrate's valence edge.", "work_of_separation_J_per_m2": "The energy to part the interface into two relaxed slabs, with the film still strained.", "shortest_distance_across_A": "The shortest distance between an atom of the substrate and one of the film.", "interface_dipole_eV": "How far joining raises the film's levels against the substrate's, from where a common vacuum level puts them.", "standard_errors": "Rough allowances for tied endings, a field in a slab, charge in r²SCAN's bands or a semimetal's gap on the k-mesh. They aren't statistical, and leave out the method's own error."}, "search": ["the learned potential PET-MAD, with D3's dispersion, relaxed 32 placings, and has a work of separation of 0.96 J/m² for this one", "SrMg₂Bi₂ ends, before relaxing and in one cell of its face, in Mg, Bi at 1.0 Å, Sr at 3.0 Å", "CuS₂ ends, before relaxing and in one cell of its face, in S₂, Cu₂ at 0.6 Å, S₂ at 1.2 Å, S₂ at 2.9 Å"], "other_endings": [], "bonding": "shortest distance across 2.49 Å (S–Mg, the film's atom first); contacts within 1.17 times their covalent radii and 0.7 Å of both atoms' shortest: S–Mg 6.0 per nm² at 2.49–2.63 Å, S–Bi 1.0 per nm² at 2.65 Å", "structure": {"cell_A": [[0.0, 8.307, 0.0], [-11.99, -4.153, 0.0], [0.0, 0.0, 48.0]], "symbols": "Mg Bi Sr Bi Mg Mg Bi Sr Bi Mg Mg Bi Sr Bi Mg Mg Bi Sr Bi Mg Mg Bi Sr Bi Mg Mg Bi Sr Bi Mg Mg Bi Sr Bi Mg Mg Bi Sr Bi Mg Mg Bi Sr Bi Mg Mg Bi Sr Bi Mg Mg Bi Sr Bi Mg Mg Bi Sr Bi Mg Mg Bi Sr Bi Mg Mg Bi Sr Bi Mg Mg Bi Sr Bi Mg S S Cu Cu S S S S Cu Cu S S S S Cu Cu S S S S Cu Cu S S S S Cu Cu S S S S Cu Cu S S S S Cu Cu S S S S Cu Cu S S S S Cu Cu S S S S Cu Cu S S S S Cu Cu S S S S Cu Cu S S", "substrate_atoms": 75, "positions_from_the_learned_potential_A": [[-7.2, 1.39, 7.14], [-9.59, 2.77, 7.72], [-9.59, 0.0, 9.84], [-7.19, 1.38, 11.87], [-9.59, 2.77, 12.83], [-7.19, 1.38, 14.82], [-9.59, 2.77, 15.79], [-9.59, 0.0, 17.8], [-7.19, 1.38, 19.81], [-9.59, 2.77, 20.77], [-7.19, 1.38, 22.76], [-9.59, 2.77, 23.72], [-9.48, 0.01, 25.81], [-7.12, 1.35, 27.73], [-9.33, 2.9, 28.63], [-2.4, 1.39, 7.14], [-4.8, 2.77, 7.72], [-4.79, 0.0, 9.84], [-2.4, 1.38, 11.87], [-4.8, 2.77, 12.83], [-2.4, 1.38, 14.82], [-4.8, 2.77, 15.79], [-4.8, 0.0, 17.8], [-2.4, 1.38, 19.81], [-4.8, 2.77, 20.77], [-2.4, 1.38, 22.76], [-4.8, 2.77, 23.72], [-4.8, -0.03, 25.77], [-2.4, 1.32, 27.61], [-4.75, 2.77, 28.6], [-4.8, 5.54, 7.14], [-7.19, -1.38, 7.72], [-7.19, 4.16, 9.84], [-4.8, 5.54, 11.87], [-7.19, -1.38, 12.83], [-4.8, 5.54, 14.82], [-7.19, -1.38, 15.79], [-7.19, 4.15, 17.8], [-4.8, 5.54, 19.81], [-7.19, -1.38, 20.77], [-4.8, 5.54, 22.76], [-7.19, -1.38, 23.72], [-7.2, 4.12, 25.78], [-4.87, 5.51, 27.66], [-7.3, -1.43, 28.6], [-9.59, -2.77, 7.14], [-0.0, 2.77, 7.72], [-11.99, -4.15, 9.84], [-9.59, -2.77, 11.87], [-0.0, 2.77, 12.83], [-9.59, -2.77, 14.82], [-0.0, 2.77, 15.79], [0.0, 0.0, 17.8], [-9.59, -2.77, 19.81], [-0.0, 2.77, 20.77], [-9.59, -2.77, 22.76], [-0.0, 2.77, 23.72], [-0.02, 0.03, 25.75], [-9.65, -2.76, 27.59], [-0.05, 2.64, 28.62], [-0.0, 5.54, 7.14], [-2.4, 6.92, 7.72], [-2.39, 4.16, 9.84], [-0.0, 5.54, 11.87], [-2.4, 6.92, 12.83], [-0.0, 5.54, 14.82], [-2.4, 6.92, 15.79], [-2.4, 4.15, 17.8], [-0.0, 5.54, 19.81], [-2.4, 6.92, 20.77], [-0.0, 5.54, 22.76], [-2.4, 6.92, 23.72], [-2.48, 4.14, 25.82], [-11.94, 1.41, 27.81], [-3.01, 7.19, 29.05], [-10.59, -2.67, 40.86], [-1.75, 0.6, 40.83], [-8.56, 2.56, 40.05], [-0.72, 6.89, 40.05], [-10.62, 3.88, 39.79], [-7.47, 4.73, 39.75], [-9.54, -1.56, 37.87], [-0.69, 1.74, 37.87], [-10.7, 0.53, 37.36], [-10.67, -3.65, 37.37], [-11.85, 2.6, 36.75], [-8.68, 3.43, 36.75], [-10.72, -2.81, 35.02], [-1.85, 0.5, 35.02], [-8.7, 2.57, 34.41], [-0.68, 6.73, 34.58], [-10.75, 3.78, 33.89], [-7.57, 4.68, 33.94], [-9.48, -1.45, 32.0], [-0.66, 1.57, 31.98], [-10.74, 0.5, 31.68], [-10.52, -3.48, 31.87], [-11.74, 2.16, 30.36], [-8.79, 3.58, 30.98], [-6.59, 1.49, 40.86], [-9.75, 0.6, 40.83], [-4.57, 6.72, 40.05], [-8.71, -1.42, 40.05], [-6.62, -0.27, 39.79], [-3.47, 0.57, 39.75], [-5.54, 2.59, 37.87], [-8.69, 1.74, 37.87], [-6.7, 4.68, 37.36], [-6.67, 0.5, 37.37], [-7.85, -1.56, 36.75], [-4.68, -0.72, 36.75], [-6.69, 1.37, 35.06], [-9.88, 0.53, 35.01], [-4.68, -1.56, 34.4], [-8.73, -1.53, 34.42], [-6.69, -0.31, 33.93], [-3.53, 0.52, 33.9], [-5.6, 2.71, 32.08], [-8.75, 1.78, 32.03], [-6.7, 4.79, 31.8], [-6.66, 0.61, 31.79], [-7.63, -1.48, 31.09], [-4.64, -0.54, 30.99], [-2.6, 5.64, 40.86], [-5.75, 4.75, 40.83], [-0.57, 2.56, 40.05], [-4.72, 2.73, 40.05], [-2.63, 3.88, 39.79], [-11.46, 0.57, 39.75], [-1.54, 6.75, 37.87], [-4.69, 5.89, 37.87], [-2.71, 0.53, 37.36], [-2.68, 4.65, 37.37], [-3.86, 2.6, 36.75], [-0.69, 3.43, 36.75], [-2.66, 5.52, 34.96], [-5.87, 4.69, 35.05], [-0.7, 2.56, 34.41], [-4.71, 2.63, 34.42], [-2.68, 3.81, 33.84], [-11.56, 0.54, 33.87], [-1.68, 6.57, 31.1], [-4.63, 5.98, 32.07], [-2.83, 0.74, 31.72], [-2.63, 4.55, 31.61], [-3.87, 2.7, 30.93], [-0.61, 3.36, 30.94]], "relaxed_positions_A": [[-7.2, 1.39, 7.14], [-9.59, 2.77, 7.72], [-9.59, 0.0, 9.84], [-7.19, 1.38, 11.87], [-9.59, 2.77, 12.83], [-7.19, 1.38, 14.82], [-9.59, 2.77, 15.79], [-9.59, 0.0, 17.8], [-7.19, 1.38, 19.81], [-9.59, 2.77, 20.77], [-7.19, 1.38, 22.76], [-9.59, 2.77, 23.72], [-9.48, 0.0, 25.78], [-7.14, 1.35, 27.82], [-9.37, 2.91, 28.68], [-2.4, 1.39, 7.14], [-4.8, 2.77, 7.72], [-4.79, 0.0, 9.84], [-2.4, 1.38, 11.87], [-4.8, 2.77, 12.83], [-2.4, 1.38, 14.82], [-4.8, 2.77, 15.79], [-4.8, 0.0, 17.8], [-2.4, 1.38, 19.81], [-4.8, 2.77, 20.77], [-2.4, 1.38, 22.76], [-4.8, 2.77, 23.72], [-4.81, -0.03, 25.76], [-2.42, 1.33, 27.69], [-4.78, 2.77, 28.66], [-4.8, 5.54, 7.14], [-7.19, -1.38, 7.72], [-7.19, 4.16, 9.84], [-4.8, 5.54, 11.87], [-7.19, -1.38, 12.83], [-4.8, 5.54, 14.82], [-7.19, -1.38, 15.79], [-7.19, 4.15, 17.8], [-4.8, 5.54, 19.81], [-7.19, -1.38, 20.77], [-4.8, 5.54, 22.76], [-7.19, -1.38, 23.72], [-7.22, 4.13, 25.75], [-4.9, 5.49, 27.73], [-7.32, -1.43, 28.63], [-9.59, -2.77, 7.14], [-0.0, 2.77, 7.72], [-11.99, -4.15, 9.84], [-9.59, -2.77, 11.87], [0.0, 2.77, 12.83], [-9.59, -2.77, 14.82], [0.0, 2.77, 15.79], [0.0, 0.0, 17.8], [-9.59, -2.77, 19.81], [0.0, 2.77, 20.77], [-9.59, -2.77, 22.76], [0.0, 2.77, 23.72], [-0.02, 0.04, 25.73], [-9.67, -2.75, 27.67], [-0.07, 2.66, 28.67], [-0.0, 5.54, 7.14], [-2.4, 6.92, 7.72], [-2.39, 4.16, 9.84], [0.0, 5.54, 11.87], [-2.4, 6.92, 12.83], [0.0, 5.54, 14.82], [-2.4, 6.92, 15.79], [-2.4, 4.15, 17.8], [0.0, 5.54, 19.81], [-2.4, 6.92, 20.77], [0.0, 5.54, 22.76], [-2.4, 6.92, 23.72], [-2.51, 4.13, 25.79], [-11.98, 1.42, 27.81], [-2.99, 7.15, 29.04], [-10.58, -2.68, 40.87], [-1.74, 0.59, 40.84], [-8.55, 2.55, 40.06], [-0.71, 6.88, 40.06], [-10.61, 3.87, 39.8], [-7.45, 4.72, 39.77], [-9.52, -1.57, 37.88], [-0.68, 1.73, 37.88], [-10.68, 0.52, 37.37], [-10.65, -3.66, 37.38], [-11.83, 2.59, 36.76], [-8.67, 3.42, 36.76], [-10.71, -2.82, 35.03], [-1.84, 0.48, 35.05], [-8.68, 2.58, 34.45], [-0.65, 6.72, 34.58], [-10.73, 3.79, 33.88], [-7.55, 4.69, 33.96], [-9.45, -1.44, 32.01], [-0.63, 1.63, 32.01], [-10.7, 0.55, 31.68], [-10.52, -3.47, 31.81], [-11.7, 2.22, 30.32], [-8.73, 3.6, 31.01], [-6.58, 1.48, 40.87], [-9.73, 0.59, 40.84], [-4.55, 6.71, 40.06], [-8.7, -1.43, 40.06], [-6.61, -0.28, 39.8], [-3.46, 0.56, 39.77], [-5.52, 2.58, 37.88], [-8.67, 1.73, 37.88], [-6.69, 4.67, 37.37], [-6.66, 0.49, 37.38], [-7.84, -1.57, 36.76], [-4.67, -0.73, 36.76], [-6.65, 1.36, 35.09], [-9.86, 0.52, 35.03], [-4.66, -1.57, 34.42], [-8.7, -1.52, 34.44], [-6.66, -0.31, 33.94], [-3.49, 0.5, 33.89], [-5.55, 2.69, 32.13], [-8.71, 1.8, 32.06], [-6.67, 4.76, 31.78], [-6.64, 0.61, 31.75], [-7.6, -1.48, 31.12], [-4.62, -0.55, 31.01], [-2.58, 5.63, 40.87], [-5.74, 4.74, 40.84], [-0.56, 2.55, 40.06], [-4.7, 2.72, 40.06], [-2.61, 3.87, 39.8], [-11.45, 0.56, 39.77], [-1.53, 6.74, 37.88], [-4.68, 5.88, 37.88], [-2.69, 0.52, 37.37], [-2.66, 4.64, 37.38], [-3.84, 2.59, 36.76], [-0.67, 3.42, 36.76], [-2.65, 5.52, 34.98], [-5.86, 4.69, 35.07], [-0.68, 2.56, 34.45], [-4.67, 2.62, 34.45], [-2.65, 3.82, 33.86], [-11.55, 0.55, 33.89], [-1.64, 6.65, 31.12], [-4.61, 5.94, 32.03], [-2.73, 0.63, 31.68], [-2.65, 4.6, 31.6], [-3.83, 2.65, 30.96], [-0.61, 3.42, 30.98]], "largest_force_eV_per_A": 0.017}, "notes_on_the_results": {"warnings": ["The Fermi level has reached r²SCAN's own valence band, whose carriers hold it back, so the barriers are less sure. The edges are read just behind the relaxed atoms.", "The comparison with measurements had no search of the whole zone, and took every spin–orbit shift from r²SCAN, so it doesn't test how the edges of SrMg₂Bi₂ are found here."], "why_null": "Values of electron_barrier_eV, hole_barrier_eV and interface_dipole_eV that aren't known to be sound are left out."}, "run_times": ["structure search with the learned potential PET-MAD and D3 (147 atoms): 191 s on 16 vCPUs (Intel Xeon).", "r²SCAN+rVV10 potentials and edges of a bulk crystal in our DFT code (5 atoms): 5 s on 16 vCPUs (AMD EPYC).", "HSE06 band edges of a bulk crystal in our DFT code (5 atoms): 10 s on 16 vCPUs (AMD EPYC).", "r²SCAN+rVV10 relaxation of a slab in our DFT code, 3 runs (72 to 147 atoms): 41 to 529 s each on 16 vCPUs (AMD EPYC, Intel Xeon).", "r²SCAN+rVV10 single point of a slab in our DFT code (147 atoms): 326 s on 60 vCPUs (AMD EPYC).", "r²SCAN+rVV10 single point of a slab in our DFT code, 2 runs (72 to 75 atoms): 89 to 101 s each on 16 vCPUs (AMD EPYC).", "HSE06 band edges of SrMg₂Bi₂, at listed points and over the zone, in our DFT code (5 atoms): 22 s on 16 vCPUs (Intel Xeon).", "HSE06 band edges of SrMg₂Bi₂ over the zone, without and with spin–orbit coupling, each started from r²SCAN, in our DFT code (5 atoms): 219 s on 16 vCPUs (Intel Xeon)."]}